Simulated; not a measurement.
{"series": "Wet etching by HF₂⁻, with 6 further water molecules: Si–OSiH₃, with OH or OSiH₃ on the centre", "what_changes": "the number of OSiH₃ groups on the centre", "about": "These values are gathered from the members' own records, and the series may have further members that aren't given here. A pair of members is compared in the methods that have both. The methods disagree on it if two put it in opposite orders, each by more than any stated margin, and it's otherwise too close to tell if one is within that margin. Signs are counted likewise. A percentage is null where the mean size is within the margin. Agreement between methods doesn't show that they're right.", "quantities": [{"quantity": "the free-energy barrier at 25 °C, in kJ/mol, as the largest rise from the separate reactants, their complex or an intermediate", "methods_and_checks": ["Each cluster is a free molecule, whose name gives the bond that breaks after a dash, or as atoms 1 and 2 of its SMILES, and one step's rate isn't a film's etch rate. The functionals' values are def2-TZVPD single points by PySCF 2.15.1, in SMD water unless another continuum is named, on B3LYP-D4's structures, which a learned potential proposed, and with B3LYP-D4's vibrations. Any CCSD(T) is Psi4 1.11's DLPNO, with MP2's correction to the basis limit and ωB97M-V's solvation. The separate reactants are the cluster alone, and the etchant with its waters, each at 1 mol/L but for water, which is pure. Every method's barrier is along the path whose top is the lowest found by ωB97M-V, though it may start from a minimum beside that path, and every method's highest free energy is on that same path, which needn't be the lowest by the other methods. These calculations missed their check against measurements. ωB97M-V's barriers are 13 kJ/mol (17%) off on average for molecules in water, and order 49 of 53 clearly different pairs rightly, but its differences are about as far off as the measured ones are large. Against films' etch rates it's 27 kJ/mol (30%) off for Si, Ge and their compounds, and 44 (54%) too low for metals' oxides. It orders only 24 of 35 clear pairs of films rightly, and wrongly makes nitride faster than silica in dilute HF, and Ge slower than Si in H₂O₂."], "members": [{"member": "Si(OH)₃–OSiH₃", "note": "Associative.", "ωB97M-V": 56.1, "PBE0-D3(BJ)": 54.6, "r²SCAN-D4": 45.8, "LC-ωPBE-D3(BJ)": 58.1, "ωB97M-V in C-PCM": 60.8}, {"member": "Si(OSiH₃)(OH)₂–OSiH₃", "note": "Associative.", "ωB97M-V": 43.6, "PBE0-D3(BJ)": 45.9, "r²SCAN-D4": 35.1, "LC-ωPBE-D3(BJ)": 46.9, "ωB97M-V in C-PCM": 51.7}], "agreement": {"margin": 4.0, "all methods": {"on_each_member's_sign": {"agree": 2, "disagree": 0}, "on_each_pair's_order": {"agree": 1, "disagree": 0}}, "PBE0-D3(BJ) against ωB97M-V": {"on_each_member's_sign": {"agree": 2, "disagree": 0}, "on_each_pair's_order": {"agree": 1, "disagree": 0}, "mean_difference": 0.4, "mean_absolute_difference_as_percent_of_the_mean_size": 3.8, "mean_absolute_difference_in_changes_between_members_as_percent_of_their_mean_size": 30.4}, "r²SCAN-D4 against ωB97M-V": {"on_each_member's_sign": {"agree": 2, "disagree": 0}, "on_each_pair's_order": {"agree": 1, "disagree": 0}, "mean_difference": -9.4, "mean_absolute_difference_as_percent_of_the_mean_size": 18.9, "mean_absolute_difference_in_changes_between_members_as_percent_of_their_mean_size": 14.4}, "LC-ωPBE-D3(BJ) against ωB97M-V": {"on_each_member's_sign": {"agree": 2, "disagree": 0}, "on_each_pair's_order": {"agree": 1, "disagree": 0}, "mean_difference": 2.65, "mean_absolute_difference_as_percent_of_the_mean_size": 5.3, "mean_absolute_difference_in_changes_between_members_as_percent_of_their_mean_size": 10.4}, "ωB97M-V in C-PCM against ωB97M-V": {"on_each_member's_sign": {"agree": 2, "disagree": 0}, "on_each_pair's_order": {"agree": 1, "disagree": 0}, "mean_difference": 6.4, "mean_absolute_difference_as_percent_of_the_mean_size": 12.8, "mean_absolute_difference_in_changes_between_members_as_percent_of_their_mean_size": 27.2}}}, {"quantity": "the path's highest free energy above the separate reactants at 25 °C, in kJ/mol", "methods_and_checks": ["Each cluster is a free molecule, whose name gives the bond that breaks after a dash, or as atoms 1 and 2 of its SMILES, and one step's rate isn't a film's etch rate. The functionals' values are def2-TZVPD single points by PySCF 2.15.1, in SMD water unless another continuum is named, on B3LYP-D4's structures, which a learned potential proposed, and with B3LYP-D4's vibrations. Any CCSD(T) is Psi4 1.11's DLPNO, with MP2's correction to the basis limit and ωB97M-V's solvation. The separate reactants are the cluster alone, and the etchant with its waters, each at 1 mol/L but for water, which is pure. Every method's barrier is along the path whose top is the lowest found by ωB97M-V, though it may start from a minimum beside that path, and every method's highest free energy is on that same path, which needn't be the lowest by the other methods. These calculations missed their check against measurements. ωB97M-V's barriers are 13 kJ/mol (17%) off on average for molecules in water, and order 49 of 53 clearly different pairs rightly, but its differences are about as far off as the measured ones are large. Against films' etch rates it's 27 kJ/mol (30%) off for Si, Ge and their compounds, and 44 (54%) too low for metals' oxides. It orders only 24 of 35 clear pairs of films rightly, and wrongly makes nitride faster than silica in dilute HF, and Ge slower than Si in H₂O₂."], "members": [{"member": "Si(OH)₃–OSiH₃", "ωB97M-V": 56.1, "PBE0-D3(BJ)": 54.6, "r²SCAN-D4": 45.8, "LC-ωPBE-D3(BJ)": 58.1, "ωB97M-V in C-PCM": 60.8}, {"member": "Si(OSiH₃)(OH)₂–OSiH₃", "ωB97M-V": 43.6, "PBE0-D3(BJ)": 45.9, "r²SCAN-D4": 35.1, "LC-ωPBE-D3(BJ)": 46.9, "ωB97M-V in C-PCM": 51.7}], "agreement": {"margin": 4.0, "all methods": {"on_each_member's_sign": {"agree": 2, "disagree": 0}, "on_each_pair's_order": {"agree": 1, "disagree": 0}}, "PBE0-D3(BJ) against ωB97M-V": {"on_each_member's_sign": {"agree": 2, "disagree": 0}, "on_each_pair's_order": {"agree": 1, "disagree": 0}, "mean_difference": 0.4, "mean_absolute_difference_as_percent_of_the_mean_size": 3.8, "mean_absolute_difference_in_changes_between_members_as_percent_of_their_mean_size": 30.4}, "r²SCAN-D4 against ωB97M-V": {"on_each_member's_sign": {"agree": 2, "disagree": 0}, "on_each_pair's_order": {"agree": 1, "disagree": 0}, "mean_difference": -9.4, "mean_absolute_difference_as_percent_of_the_mean_size": 18.9, "mean_absolute_difference_in_changes_between_members_as_percent_of_their_mean_size": 14.4}, "LC-ωPBE-D3(BJ) against ωB97M-V": {"on_each_member's_sign": {"agree": 2, "disagree": 0}, "on_each_pair's_order": {"agree": 1, "disagree": 0}, "mean_difference": 2.65, "mean_absolute_difference_as_percent_of_the_mean_size": 5.3, "mean_absolute_difference_in_changes_between_members_as_percent_of_their_mean_size": 10.4}, "ωB97M-V in C-PCM against ωB97M-V": {"on_each_member's_sign": {"agree": 2, "disagree": 0}, "on_each_pair's_order": {"agree": 1, "disagree": 0}, "mean_difference": 6.4, "mean_absolute_difference_as_percent_of_the_mean_size": 12.8, "mean_absolute_difference_in_changes_between_members_as_percent_of_their_mean_size": 27.2}}}]}